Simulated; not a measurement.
{"series": "Adsorption of MoOCl4 on α-Al₂O₃(0001)", "what_changes": "how the surface is ended", "about": "These values are gathered from the members' own records, and the series may have further members that aren't given here. A pair of members is compared in the methods that have both. The methods disagree on it if two put it in opposite orders, each by more than any stated margin, and it's otherwise too close to tell if one is within that margin. Signs are counted likewise. A percentage is null where the mean size is within the margin. Agreement between methods doesn't show that they're right.", "quantities": [{"quantity": "adsorption energy, in eV", "methods_and_checks": ["Plane-wave PAW DFT, with one adsorbate in a periodic slab's cell. A learned potential proposed the poses, r²SCAN+rVV10 relaxed the best, and the other functionals took its lowest structure, which they relaxed again on metals and left as it was elsewhere, so another form may be lower in them. Each value is for the lowest structure found in which the adsorbate stays whole, counted from the clean slab and the free adsorbate, and is negative for binding. A member that reacted in every start, or in effect in its lowest structure, is missing. Reactions weren't searched for and no barrier was calculated, so a member with no remark on a lower product may be only metastable too. Members can also differ in their cell, as each one's coverage shows, and unlike surfaces in their slab's thickness and in how fully they're ended."], "members": [{"member": "bare α-Al₂O₃(0001)", "note": "0.7 per nm²; Mo bonded to the surface's O at 1.79 Å, with 1 Mo–Cl bond much stretched, with 2 Al–O bonds of the slab opened; its class is unchecked against measurements; its own record has a doubt", "r²SCAN+rVV10": -2.82, "rev-vdW-DF2": -2.64, "RPBE-D3": -2.88, "HSE06-D3": -2.86, "ωB97M-V": -2.7}, {"member": "fluorinated α-Al₂O₃(0001), with 15.3 bridging F per nm²", "note": "0.7 per nm²; no bond to the surface; its class is unchecked against measurements", "r²SCAN+rVV10": -0.46, "rev-vdW-DF2": -0.38, "RPBE-D3": -0.49, "HSE06-D3": -0.66, "ωB97M-V": -0.51}, {"member": "hydroxylated α-Al₂O₃(0001), with 15.3 bridging OH per nm²", "note": "0.7 per nm²; Mo bonded to the surface's O at 1.81 Å, hydrogen-bonded, with 1 Al–O and 1 O–H bonds of the slab opened; its class is unchecked against measurements", "r²SCAN+rVV10": -1.14, "rev-vdW-DF2": -1.07, "RPBE-D3": -1.06, "HSE06-D3": -1.36, "ωB97M-V": -1.05}], "agreement": {"margin": 0.05, "all methods": {"on_each_member's_sign": {"agree": 3, "disagree": 0}, "on_each_pair's_order": {"agree": 3, "disagree": 0}}, "rev-vdW-DF2 against r²SCAN+rVV10": {"on_each_member's_sign": {"agree": 3, "disagree": 0}, "on_each_pair's_order": {"agree": 3, "disagree": 0}, "mean_difference": 0.11, "mean_absolute_difference_as_percent_of_the_mean_size": 7.5, "mean_absolute_difference_in_changes_between_members_as_percent_of_their_mean_size": 4.7}, "RPBE-D3 against r²SCAN+rVV10": {"on_each_member's_sign": {"agree": 3, "disagree": 0}, "on_each_pair's_order": {"agree": 3, "disagree": 0}, "mean_difference": -0.00333, "mean_absolute_difference_as_percent_of_the_mean_size": 3.8, "mean_absolute_difference_in_changes_between_members_as_percent_of_their_mean_size": 5.9}, "HSE06-D3 against r²SCAN+rVV10": {"on_each_member's_sign": {"agree": 3, "disagree": 0}, "on_each_pair's_order": {"agree": 3, "disagree": 0}, "mean_difference": -0.153, "mean_absolute_difference_as_percent_of_the_mean_size": 10.4, "mean_absolute_difference_in_changes_between_members_as_percent_of_their_mean_size": 7.6}, "ωB97M-V against r²SCAN+rVV10": {"on_each_member's_sign": {"agree": 3, "disagree": 0}, "on_each_pair's_order": {"agree": 3, "disagree": 0}, "mean_difference": 0.0533, "mean_absolute_difference_as_percent_of_the_mean_size": 5.9, "mean_absolute_difference_in_changes_between_members_as_percent_of_their_mean_size": 7.2}}}]}